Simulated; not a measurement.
{"formula": "CaLaSn", "space_group": "I4/mmm", "property": "orbital make-up of the electronic states", "method": {"name": "r²SCAN, with Löwdin's projections of the states", "program": "our DFT code", "known_error": "In our tests on 61 crystals, our DFT code and VASP agreed within 0.05 eV on a centre and 1 point on a share nine times in ten, but another choice of orbitals often changes a share by 10 to 60% of itself, and typically moves a centre by 0.1 eV, or by 0.3 for an early metal's d and 0.7 for a metal's p."}, "notes": ["Our DFT code projects the states on free atoms' orbitals, made orthogonal by Löwdin's method, and our own script averages over energy, so counts and shares are approximate.", "A shell's centre is the mean energy of the middle 80% of its filled states, over all its element's atoms, and its marks are the means around their 10% and 90% points. Its count includes its share of the bonds, so a formally empty shell has one too.", "Energies are from the Fermi level, and states are counted down to −12 eV, or −17 for La 5d, Sn 5s and Sn 5p. A shell may have gaps between its marks, so its centre is a mean and needn't be a level. Weight in a distant band can pull a mark far out, and the centre too.", "Densities of states are of both spins, and are converged to about 5%, except beside narrow peaks and in dips. Those at the Fermi level are averaged over about 0.1 eV, so beside a steep edge they take in its tail.", "The rest of the states lies in shells that aren't named, such as most elements' outer s, or in no orbital, as between the atoms. Most metals' empty p shells aren't projected on, so their neighbours' counts and shares take in part of that weight.", "The empty d shell of Ca is projected on for the shares, and not for the counts.", "The d shells of Ca and La are wide enough to take in part of the neighbours' states, so their weight in the filled states and at the Fermi level can be too high.", "The f shell of La is empty in the free atom, so its count is mixed in from other states, and its weight in the filled states and at the Fermi level depends much on the projection.", "These states are calculated without spin–orbit coupling, which would split Sn 5p."], "values": {"filled_shells": {"La 5d": {"electrons_per_atom": 2.0, "centre_eV": -1.4, "lower_mark_eV": -4.9, "upper_mark_eV": -0.4}, "La 4f": {"electrons_per_atom": 0.1, "centre_eV": -1.01, "lower_mark_eV": -3.1, "upper_mark_eV": -0.3}, "Sn 5s": {"electrons_per_atom": 1.5, "centre_eV": -6.86, "lower_mark_eV": -7.2, "upper_mark_eV": -5.8}, "Sn 5p": {"electrons_per_atom": 3.6, "centre_eV": -1.45, "lower_mark_eV": -2.6, "upper_mark_eV": -0.7}}, "states_at_the_fermi_level_per_eV_per_atom": 0.29, "mean_states_per_eV_per_atom_in_ranges_from_the_fermi_level": {"−1.5 to 0 eV": 0.94, "−0.3 to 0 eV": 0.35, "0 to 0.3 eV": 0.46, "0 to 1.5 eV": 0.95}, "shares_at_the_fermi_level_percent": {"La 5d": 57, "Sn 5p": 18, "Ca 3d": 8, "La 4f": 3, "the rest": 14}, "states_at_the_fermi_level_per_eV_per_atom_of_its_element": {"Ca 3d": 0.066, "La 5d": 0.49, "La 4f": 0.026, "Sn 5s": 0.003, "Sn 5p": 0.15}}, "structure": {"cell": {"a": 4.79, "c": 17.477}, "sites": [["Ca", "4c", 0, 0.5, 0], ["La", "4e", 0, 0, 0.1743], ["Sn", "4e", 0, 0, 0.3637]], "relaxed_in": "r²SCAN", "starting_structure": "a guess, made by putting other elements into another crystal's structure, and relaxing or resizing it with learned potentials"}, "ground_state": {"method": "r²SCAN", "program": "our DFT code", "energy_above_hull_meV_per_atom": 0, "magnetic_order": "none"}, "notes_on_the_results": {"notes": ["Within 1.5 eV of the Fermi level the density of states, per eV and atom and averaged over about 0.1 eV, is highest (2.60) at the upper end of that range. Within 1.5 eV of the Fermi level it is lowest (0.26) at −0.05 eV."]}, "run_times": {"this_property": ["Our DFT code, r²SCAN single point with density of states, 2 runs (6 atoms, 8×8×8 k-mesh, 14×14×14 k-mesh for the density of states): 18 to 20 s each on 16 vCPUs (AMD EPYC).", "Of these, the runs added for the analysis of the shells (methods run: r²SCAN) used 5.3 vCPU-minutes.", "Of these, the runs added for the analysis of the Fermi level (methods run: r²SCAN) used 4.8 vCPU-minutes.", "A calculation may also rest on runs that weren't added for it."]}}